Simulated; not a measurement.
{"subject": "Segregation of Mo to the Σ5 (210)[001] symmetric tilt boundary of W (bcc)", "series": ["Guests at the Σ5 (210)[001] symmetric tilt boundary of W (bcc), in which the guest changes", "Mo at the grain boundaries of W (bcc), in which the boundary changes", "Mo at the Σ5 (210)[001] symmetric tilt boundary of bcc metals, in which the host changes"], "method": "Plane-wave PAW r²SCAN, at a cutoff of 450 eV, with no spin–orbit coupling, zero-point energy or entropy. The periodic cell has 146 sites and one guest for every 0.90 nm² of the boundary, 7.1 Å from its images. Its size is fixed, and its second boundary, whose atoms are held, is 13.2 Å away. The learned potential PET-MAD proposed forms at the boundary from 38 starts. r²SCAN relaxed 9 of those forms, mostly the likeliest to be lowest. The perfect crystal, in a cell of 128 sites, was searched likewise. The starts had the guest both on sites and in holes, and an atom that it replaces goes to the perfect crystal. A guest beside a vacancy wasn't tried, and a large one may lie lower there. Relaxations ran to 0.015 eV/Å, looser than the program's default, on 4 k-points with a Gaussian smearing of 0.25 eV. Each energy is a single point on 24 k-points, at a smearing of 0.15 eV, with a search for lower electronic states, extrapolated to no smearing. In those the program solves a few k-points and interpolates to the rest, which isn't its default, and the search's trials take a coarser mesh. The other cells' meshes are about as dense. The other methods are such single points on r²SCAN's lowest structures, scaled to their own volume of W: PBEsol (330 eV, lengths × 0.9952) and RPBE (330 eV, lengths × 1.0091). Neighbours are an element's atoms up to 1.25 times as far as its nearest. A segregation energy is a form's energy less that of the guest's lowest form in the perfect crystal, so a negative one means that the boundary binds it. Whether the guest would dissolve or precipitate isn't tested.", "known_errors": "In our tests on 14 cases in metals, twice the area moved the lowest segregation energy by 0.04 eV on average (6% of the mean size, and at most 0.20 eV), and the change in the work of separation by 0.05 eV on average (5% of the mean size, and at most 0.39 eV). Harder searches on other potentials found a form over 0.05 eV lower, in the bulk or at the boundary, in none of 40 random cases, and on the faces in 1 of 40.", "lab_check": "This sort missed its lab check, of segregation energies in metals. Differences between guests' enthalpies in one metal were off by 0.43 eV, or 139% of their measured size. The median of three of our higher-energy boundaries stood for a polycrystal. Ours is the lowest site's energy at 0 K, while a measurement is made hot, and averages over many sites.", "clean_boundary": {"method": "r²SCAN", "crystal": "bcc", "sigma": 5, "disorientation_deg": 36.87, "energy_J_m2": 2.856, "excess_volume_A": 0.3, "work_of_separation_J_m2": 5.21, "roomiest_hole_radius_A": 2.09, "roomiest_hole_radius_in_the_bulk_A": 1.77, "repeat_in_coincidence_cells": 4, "found_by": "A search of 7,752 trials on interatomic potentials, ranked by the learned PET-MAD, varied the grains' slide, the boundary's number of atoms and its repeat, at the crystal's composition. r²SCAN relaxed the lowest candidates, and this is the lowest of those that ended soundly, or the simplest that ties with it. Another form lies within 3% of its energy."}, "in_the_perfect_crystal": [{"form": "in place of W", "r²SCAN": {"site_without_the_guest": {"neighbours": "14 W at a mean 2.92 Å", "Voronoi_volume_A3": 15.9}, "guest_to_neighbours_A": {"W": [2.74, 2.74, 2.74, 2.74, 2.74, 2.74, 2.74, 2.74, 3.17, 3.17, 3.17, 3.17, 3.17, 3.17]}, "guest_Voronoi_volume_A3": 15.9, "largest_move_of_the_host_A": 0.0, "guest_Bader_charge_e": 0.17}}], "at_the_boundary": [{"form": "in place of W, on the plane", "such_places_per_nm2": 1.11, "r²SCAN": {"site_without_the_guest": {"neighbours": "8 W at a mean 2.71 Å", "Voronoi_volume_A3": 16.7}, "guest_to_neighbours_A": {"W": [2.5, 2.51, 2.61, 2.61, 2.85, 2.86, 2.86, 2.87]}, "guest_Voronoi_volume_A3": 16.7, "largest_move_of_the_host_A": 0.03, "guest_Bader_charge_e": 0.07, "segregation_energy_eV": -0.23}}, {"form": "in place of W, on the plane", "such_places_per_nm2": 2.23, "r²SCAN": {"site_without_the_guest": {"neighbours": "9 W at a mean 2.77 Å", "Voronoi_volume_A3": 16.8}, "guest_to_neighbours_A": {"W": [2.52, 2.56, 2.6, 2.66, 2.76, 2.86, 2.86, 3.04, 3.06]}, "guest_Voronoi_volume_A3": 16.7, "largest_move_of_the_host_A": 0.07, "guest_Bader_charge_e": 0.08, "segregation_energy_eV": -0.19}}, {"form": "in place of W, on the plane", "such_places_per_nm2": 2.23, "r²SCAN": {"site_without_the_guest": {"neighbours": "9 W at a mean 2.74 Å", "Voronoi_volume_A3": 16.1}, "guest_off_that_site_A": 0.73, "guest_to_neighbours_A": {"W": [2.5, 2.5, 2.6, 2.61, 2.86, 2.86, 2.87, 2.87]}, "guest_Voronoi_volume_A3": 16.7, "largest_move_of_the_host_A": 0.74, "guest_Bader_charge_e": 0.07, "segregation_energy_eV": -0.19}}, {"form": "in place of W, 1.5 Å from the plane", "such_places_per_nm2": 2.23, "r²SCAN": {"site_without_the_guest": {"neighbours": "13 W at a mean 3.02 Å", "Voronoi_volume_A3": 18.1}, "guest_to_neighbours_A": {"W": [2.74, 2.74, 2.75, 2.8, 2.8, 2.85, 2.87, 3.18, 3.22, 3.27, 3.3, 3.36, 3.4]}, "guest_Voronoi_volume_A3": 18.2, "largest_move_of_the_host_A": 0.03, "guest_Bader_charge_e": 0.25, "segregation_energy_eV": -0.13}}, {"form": "in place of W, 1.0 Å from the plane", "such_places_per_nm2": 2.23, "r²SCAN": {"site_without_the_guest": {"neighbours": "11 W at a mean 2.86 Å", "Voronoi_volume_A3": 16.5}, "guest_to_neighbours_A": {"W": [2.6, 2.61, 2.66, 2.68, 2.73, 2.79, 2.85, 2.98, 3.1, 3.19, 3.21]}, "guest_Voronoi_volume_A3": 16.5, "largest_move_of_the_host_A": 0.03, "guest_Bader_charge_e": 0.08, "segregation_energy_eV": -0.12}}, {"form": "in place of W, 1.4 Å from the plane (the roomiest site)", "such_places_per_nm2": 2.23, "r²SCAN": {"site_without_the_guest": {"neighbours": "15 W at a mean 3.09 Å", "Voronoi_volume_A3": 18.7}, "guest_to_neighbours_A": {"W": [2.72, 2.79, 2.84, 2.85, 2.86, 2.92, 3.05, 3.12, 3.18, 3.3, 3.3, 3.35, 3.37, 3.37]}, "guest_Voronoi_volume_A3": 18.8, "largest_move_of_the_host_A": 0.02, "guest_Bader_charge_e": 0.25, "segregation_energy_eV": -0.11}}, {"form": "in place of W, 2.5 Å from the plane (the tightest site)", "such_places_per_nm2": 2.23, "r²SCAN": {"site_without_the_guest": {"neighbours": "13 W at a mean 2.87 Å", "Voronoi_volume_A3": 15.5}, "guest_to_neighbours_A": {"W": [2.62, 2.64, 2.65, 2.67, 2.73, 2.73, 2.82, 2.83, 3.06, 3.1, 3.13, 3.16, 3.19]}, "guest_Voronoi_volume_A3": 15.5, "largest_move_of_the_host_A": 0.05, "guest_Bader_charge_e": 0.1, "segregation_energy_eV": -0.08}}], "lowest_form": {"segregation_energy_eV": {"r²SCAN": -0.23, "PBEsol": -0.21, "RPBE": -0.2}, "agreement": "The methods agree on the sign. In r²SCAN, PBEsol and RPBE the boundary binds the guest. They span 0.03 eV, or 13% of the largest."}, "cohesion": {"method": "The cell is parted at the weakest cut that was found for the clean boundary (others may be as weak) by 13 Å of vacuum, with a dipole correction, and relaxed. The change in the work of separation is the guest's energy on the faces less that in its lowest form at the boundary (Rice and Wang's measure), so a positive one strengthens it and a negative one embrittles it. This is ideal brittle parting, with no plasticity, and it matters only as far as the guest gathers there. r²SCAN relaxed 6 of the potential's forms on the faces.", "lab_check": "This sort passed its lab check, of the sign of a guest's effect on cohesion in metals. Most of those measurements are loose, and the size of the change is unchecked.", "with_the_guest_in_its_lowest_form_on_or_just_under_either_face": {"form": "added, 0.7 Å beyond the outermost plane of a face", "r²SCAN": {"guest_to_neighbours_A": {"W": [2.55, 2.57, 2.62, 2.63, 2.97]}, "largest_move_of_the_host_A": 0.17, "guest_Bader_charge_e": -0.21, "change_in_work_function_eV": -0.1, "segregation_energy_eV": -0.56}, "change_in_work_of_separation_eV_per_guest": {"r²SCAN": -0.33, "PBEsol": -0.27, "RPBE": -0.34}, "at_this_coverage": {"r²SCAN": {"J_m2": -0.06, "percent_of_the_clean_work": -1.1}}, "agreement": "The methods agree on the sign. In r²SCAN, PBEsol and RPBE it lowers the work of separation of the boundary. They span 0.07 eV, or 21% of the largest."}, "with_the_guest_left_where_that_cut_finds_it": {"form": "in place of W, in the outermost plane of a face", "r²SCAN": {"site_without_the_guest": {"neighbours": "7 W at a mean 2.82 Å"}, "guest_to_neighbours_A": {"W": [2.56, 2.63, 2.63, 2.64, 2.99, 3.14]}, "largest_move_of_the_host_A": 0.02, "guest_Bader_charge_e": -0.14, "change_in_work_function_eV": -0.06, "segregation_energy_eV": -0.53}, "change_in_work_of_separation_eV_per_guest": {"r²SCAN": -0.29, "PBEsol": -0.25, "RPBE": -0.28}, "at_this_coverage": {"r²SCAN": {"J_m2": -0.05, "percent_of_the_clean_work": -1.0}}, "agreement": "The methods agree on the sign. In r²SCAN, PBEsol and RPBE it lowers the work of this parting, which isn't the easiest. They span 0.04 eV, or 14% of the largest."}}, "structure": {"about": "The lowest form at the boundary, relaxed in r²SCAN, in Å, from the guest outwards. The boundary is normal to z.", "cell": [[12.676, 0.0, 0.0], [0.0, 7.086, 0.0], [0.0, 0.0, 26.468]], "atoms": "Mo 0.00 0.00 0.00; W -2.48 -0.13 -0.32; W 2.48 -0.13 0.32; W -0.76 0.23 -2.48; W 0.78 0.24 2.48; W -0.84 2.30 1.46; W 0.86 2.30 -1.47; W -0.79 -2.54 -1.06; W 0.81 -2.54 1.06; W -2.39 0.19 2.29; W 2.42 0.19 -2.30; W -2.36 -2.51 1.03; W 2.39 -2.51 -1.04; W -2.32 2.36 -1.56; W 2.35 2.36 1.55; W -0.79 -1.91 3.10; W 0.82 -1.91 -3.11; W -2.35 -1.90 -3.14; W 2.37 -1.90 3.13; W -0.82 0.93 4.48; W 0.84 0.93 -4.48; W -3.92 0.25 -2.52; W 3.95 0.25 2.51; W -3.95 2.25 1.42; W 3.98 2.25 -1.43; W -3.93 -2.58 -1.06; W 3.95 -2.58 1.06; W -0.75 3.04 -3.77; W 0.78 3.04 3.76; W 5.07 -0.10 0.13; W -5.07 -0.11 -0.14; W -2.34 0.94 -4.53; W 2.36 0.94 4.53; W -2.40 3.02 3.70; W 2.42 3.02 -3.71; W -3.98 -1.92 3.09; W 4.01 -1.92 -3.10; W 0.78 -1.20 5.24; W -0.75 -1.20 -5.24; W -2.39 -1.21 5.18; W 2.42 -1.21 -5.19; W -3.98 0.93 4.45; W 4.00 0.93 -4.46; W -5.61 0.22 2.39; W 5.64 0.22 -2.40; W -5.53 2.33 -1.52; W 5.56 2.33 1.51; W -5.57 -2.54 1.05; W 5.60 -2.54 -1.05; W -3.92 3.04 -3.79; W 3.94 3.04 3.78; W -5.49 -1.91 -3.12; W 5.51 -1.91 3.12; W -3.92 -1.21 -5.26; W 3.95 -1.21 5.26; W -0.81 -3.33 5.88; W 0.83 -3.33 -5.89; W 0.78 1.64 6.63; W -0.75 1.64 -6.63; W -5.51 0.93 -4.51; W -2.34 -3.33 -5.92; W -2.39 1.63 6.58; W 2.36 -3.33 5.91; W 2.42 1.63 -6.58; W 5.53 0.93 4.51; W -5.56 3.03 3.74; W 5.59 3.03 -3.74; W -0.81 -0.48 7.33; W 0.83 -0.48 -7.33; W -5.56 -1.21 5.21; W 5.59 -1.21 -5.21; W -2.34 -0.48 -7.36; W 2.36 -0.48 7.36; W -3.98 -3.34 5.87; W 4.00 -3.34 -5.87; W -3.92 1.64 -6.66; W 3.95 1.64 6.65; W -3.98 -0.49 7.31; W 4.00 -0.49 -7.32; W 0.78 -2.61 8.02; W -0.75 -2.61 -8.03; W -2.39 -2.61 7.97; W 2.42 -2.61 -7.97; W -5.51 -3.34 -5.90; W 5.53 -3.34 5.90; W -5.56 1.63 6.60; W 5.59 1.63 -6.61; W -0.80 2.33 8.72; W 0.83 2.33 -8.72; W -5.51 -0.49 -7.35; W 5.53 -0.49 7.35; W -3.92 -2.61 -8.05; W 3.95 -2.61 8.05; W -2.34 2.34 -8.78; W 2.36 2.34 8.77; W 0.78 0.24 9.49; W -0.75 0.24 -9.49; W -2.39 0.22 9.44; W 2.42 0.22 -9.45; W -3.97 2.33 8.70; W 4.00 2.33 -8.70; W -5.56 -2.62 7.99; W 5.58 -2.62 -8.00; W -3.92 0.25 -9.53; W 3.95 0.25 9.53; W -0.82 -1.91 10.11; W 0.85 -1.91 -10.11; W -2.33 -1.90 -10.14; W 2.36 -1.90 10.14; W -5.50 2.33 -8.75; W 5.52 2.33 8.75; W -5.56 0.23 9.46; W 5.58 0.23 -9.47; W -3.96 -1.92 10.09; W 3.99 -1.92 -10.10; W 0.73 3.05 10.84; W -0.70 3.05 -10.84; W -2.39 3.01 10.71; W 2.41 3.01 -10.71; W -5.52 -1.91 -10.13; W 5.55 -1.91 10.13; W -0.78 0.94 11.71; W 0.81 0.94 -11.72; W -3.93 3.08 -10.94; W 3.96 3.08 10.94; W -2.36 1.02 -11.81; W 2.39 1.02 11.80; W 0.77 -1.27 12.18; W -0.74 -1.27 -12.18; W -3.99 0.91 11.67; W 4.02 0.91 -11.67; W -2.39 -1.24 12.17; W -5.54 3.03 10.75; W 2.41 -1.24 -12.17; W 5.57 3.03 -10.75; W -3.95 -1.32 -12.20; W 3.98 -1.32 12.20; W -5.48 0.98 -11.77; W 5.50 0.98 11.77; W -5.52 -1.28 12.18; W 5.55 -1.28 -12.18; W -1.25 3.38 13.09; W 1.28 3.38 -13.09; W -3.82 3.39 12.91; W 3.85 3.39 -12.92; W -6.32 3.28 13.23"}, "run_times": ["relaxations with the learned potential PET-MAD, which propose the guest's sites, 3 runs (128 to 146 atoms): 62 to 83 s each on 16 vCPUs (Intel Xeon).", "r²SCAN relaxation, 16 runs (128 to 146 atoms): 264 to 1,728 s each on 8 vCPUs (AMD EPYC, Intel Xeon).", "r²SCAN single point, with a search for lower electronic states, in the DFT code, 3 runs (128 to 146 atoms): 727 to 1,198 s each on 16 vCPUs (Intel Xeon).", "PBEsol stresses of the perfect crystal, for its lattice, in the DFT code (1 atoms): 4 s on 16 vCPUs (AMD EPYC).", "PBEsol single point, with a search for lower electronic states, in the DFT code, 7 runs (128 to 147 atoms): 14 to 30 s each on one H100.", "RPBE stresses of the perfect crystal, for its lattice, in the DFT code (1 atoms): 5 s on 16 vCPUs (AMD EPYC).", "RPBE single point, with a search for lower electronic states, in the DFT code, 7 runs (128 to 147 atoms): 13 to 30 s each on one H100.", "r²SCAN single point, with a search for lower electronic states, in the DFT code, 11 runs (146 to 147 atoms): 43 to 101 s each on one H100.", "r²SCAN relaxation, 8 runs (146 to 147 atoms): 16 to 27 s each on one H100."]}